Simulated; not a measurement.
{"reaction": "NbCl5 + SiHCl3 → Nb(SiCl3)Cl4 + HCl", "what": "Silylation in the gas: the SiCl3 of SiHCl3 takes the place of Cl on Nb, and that leaves with its H.", "about": "One reaction of two uncharged molecules in the gas. The first is a precursor for atomic layer or chemical vapour deposition, a fragment of one or the product of its earlier exchanges, and the other a co-reactant, etchant, by-product or radical that it may meet. Such reactions run where doses overlap, and are only analogues of those on a surface. The reaction was listed by rule, so the same pair may react faster in another way, and its molecules may never have been made. Each is taken as a monomer, though some, such as BH3 and many of Al's, dimerise. Formulas show which atoms are joined, and no multiple bonds.", "method": {"program": "PySCF 2.15.1, in Gaussian basis sets with density fitting. Elements beyond Kr have scalar-relativistic core potentials, and lighter ones no relativity.", "search": "The learned potential OrbMol-v2 searched each molecule's shapes, conformers and spins. It sought the path from random guesses with the bonds half made, and by drawing the free molecules together, and followed each saddle down on both sides. Isomers of one complex are taken to interconvert freely.", "structures": "The lowest few forms of each molecule and the lowest path's saddles were relaxed in ωB97X-D3(BJ), in def2-TZVP with def2-SVP on C and H. So were that path's intermediates, and the reactants' complex and the deepest one where the potential binds them by over 34 kJ/mol, in one whole spin. That functional also gave the harmonic vibrations (by finite differences), the dipoles, the Mayer bond orders and the Hirshfeld charges, whose free atoms are spherical, spin-restricted Hartree–Fock ones.", "energies": "Single points on those structures in def2-TZVPD, with no counterpoise correction. ωB97M-V is the main method, and each molecule has the spin that is lowest in it. Open shells are unrestricted, and so is a singlet saddle, pair's complex or molecule with a partly filled d shell, where ωB97X-D3(BJ) finds that lower. Those states were tested for stability only in that functional, from which the others start. The d⁰ molecules of Cr, Ru and Os were tested too, unless a doubt says otherwise, but are taken as open shells only where all four functionals prefer that by 8 kJ/mol or more, since exact exchange favours it. Other singlet molecules are restricted and untested. r²SCAN has no exact exchange, and usually puts barriers too low. Spin–orbit coupling is left out, but for the levels of free O, OH and halogen atoms, which are from separate first-order PBE0 runs in our DFT code.", "CCSD(T)": "On restricted Hartree–Fock orbitals with a frozen core, in def2-TZVPP, plus MP2's change on going to def2-QZVPP. It isn't extrapolated to a complete basis. Transition metals' outer s and p shells, and the d shells of Ga to Br and In to I, are correlated in these valence bases with no counterpoise correction, which overbinds their saddles and complexes (by up to 26 kJ/mol, or 39%, in a few tests in MP2).", "thermal_terms": "Ideal gases at 1 bar, of rigid rotors with unscaled harmonic vibrations, each in one conformer. The entropy of modes under about 100 cm⁻¹ is damped by Grimme's formula. All the methods share these terms.", "rates": "Transition-state theory from the free reactants over each saddle, with Eckart's tunnelling. That is in series with their meeting, as hard spheres 5 Å across, and with the products' parting, by detailed balance with such a meeting (or for a single product, with its falling apart at kT/h). They're forward rates, in the limit of high pressure, with any complex in a steady state. An error of 10 kJ/mol changes one eightfold at 300 °C. The shared entropies' error can be tenfold too, and isn't in the spread."}, "known_errors": ["Against measurements on small molecules, ωB97M-V missed three of our five marks. Its reaction enthalpies are off by 7 kJ/mol on average (8%) in 27 cases with no transition metal, which passed, and by 20 (24%) in 14 with one, which missed. Its 16 rates of abstraction are off threefold on average, which passed. Its 12 other rates are off twentyfold, and their changes between like cases by 106%, which missed. The worst are its only two of transition metals: Ti(NMe2)4 with NH3 is ten million times too slow, for no known reason, and Fe(CO)4 with H2, which changes spin, 20,000 times too fast. Its 20 activation energies are off by 7 kJ/mol (42%), which missed. In that order CCSD(T), which lacks that Ti case, is off by 6%, 16%, elevenfold, eightfold and 21%. Four more cases have no calculated rate. Nearly all the rates are of silanes and germanes, and none is of Mo, W, Ru, Rh or Ir, nor of an exchange between centres, a silylation, an addition to an oxo or a transfer of O.", "In 47 random cases with a rate, most of them small, a separate search from other random starts gave one over ten times higher in 1 (2%), by 300,000 times, and over ten times lower in 2.", "DFT refines only the potential's lowest saddle for a stage, unless that fails. "], "molecules": {"NbCl5": {"spin": "singlet", "reacting_bonds": ["Nb–Cl 2.30 Å, order 1.13"], "charges_e": ["Nb +0.74"], "dipole_D": 0.02, "symmetry_number": 6}, "SiHCl3": {"spin": "singlet", "reacting_bonds": ["H–Si 1.47 Å, order 0.94"], "dipole_D": 0.83, "symmetry_number": 3}, "Nb(SiCl3)Cl4": {"spin": "singlet", "reacting_bonds": ["Nb–Si 2.57 Å, order 0.92"], "charges_e": ["Nb +0.61"], "dipole_D": 0.85, "symmetry_number": 2}, "HCl": {"spin": "singlet", "reacting_bonds": ["H–Cl 1.28 Å, order 0.99"], "dipole_D": 1.26, "symmetry_number": 1}}, "reaction_enthalpy_at_298_K_kJ_mol": {"ωB97M-V": 89.5, "PW6B95-D3(BJ)": 88.6, "PBE0-D3(BJ)": 87.9, "r²SCAN-D4": 107.8, "CCSD(T)": 95.3, "range": "19.9 kJ/mol, 21% of their mean size", "signs": "agree"}, "of_which_zero_point_kJ_mol": -6.0, "reaction_entropy_at_298_K_J_mol_K": -16.5, "ωB97M-V_reaction_free_energy_at_1_bar_kJ_mol": {"100 °C": 96.3, "200 °C": 98.7, "300 °C": 101.1, "400 °C": 103.5}, "paths": [{"whole_spin": "singlet", "tries": 192, "path": "The lowest found. A lower one may exist.", "stages": [{"saddle_between": "the reactants' complex and the products' complex, by descents in DFT", "imaginary_mode_cm-1": "386i", "enthalpy_over_the_free_reactants_at_298_K_kJ_mol": {"ωB97M-V": 133.0, "PW6B95-D3(BJ)": 115.7, "PBE0-D3(BJ)": 110.7, "r²SCAN-D4": 121.7, "CCSD(T)": 132.4, "range": "22.3 kJ/mol, 18% of their mean size", "signs": "agree"}, "of_which_zero_point_kJ_mol": -5.3, "entropy_at_298_K_J_mol_K": -175.8, "parting": ["Nb–Cl 2.71 Å, order 0.56", "H–Si 1.81 Å, order 0.24"], "forming": ["Nb–Si 2.75 Å, order 0.64", "H–Cl 1.48 Å, order 0.49"], "other_bonds_between_the_two": ["Nb–Cl 3.05 Å, order 0.23", "Nb–H 2.10 Å, order 0.14"], "charge_on_the_first_reactants_atoms_e": -0.04, "structure_Å": "Nb 0.00 0.00 0.00; Cl 0.88 1.57 -1.41; Cl -2.31 0.23 -1.40; Cl 1.72 0.05 1.47; Cl -0.67 -2.12 0.52; Cl -1.31 1.25 1.34; Cl 2.18 -1.63 -1.38; Si 0.39 -1.39 -2.35; H -1.06 -0.47 -1.75; Cl 0.67 -0.48 -4.13; Cl -0.46 -3.19 -2.71"}]}], "rates": {"°C": [100, 200, 300, 400], "log10_rate_constant_cm3_per_molecule_and_s": {"ωB97M-V": [-34.3, -30.2, -27.5, -25.6], "PW6B95-D3(BJ)": [-31.8, -28.3, -26.0, -24.3], "PBE0-D3(BJ)": [-31.1, -27.7, -25.5, -23.9], "r²SCAN-D4": [-32.7, -29.0, -26.5, -24.8], "CCSD(T)": [-34.2, -30.1, -27.5, -25.6], "range": [3.2, 2.5, 2.0, 1.7]}, "ωB97M-V_log10_chance_per_collision": [-24.6, -20.6, -18.0, -16.1], "ωB97M-V_limited_at_300_°C_by": "a saddle", "ωB97M-V_tunnelling_factor_at_the_highest_saddle": [1.1, 1.1, 1.0, 1.0]}, "run_times": ["search over shapes, conformers and spins, with the learned potential OrbMol-v2, 4 runs (2 to 9 atoms): 10 to 26 s each on 4 vCPUs (AMD EPYC).", "ωB97X-D3(BJ) relaxations and vibrations, and single points in four functionals, in PySCF, 2 runs (5 to 6 atoms): 83 to 462 s each on 8 vCPUs (AMD EPYC, Intel Xeon).", "ωB97X-D3(BJ) relaxations and vibrations, and single points in four functionals, in PySCF (9 atoms): 1,246 s on 16 vCPUs (AMD EPYC).", "ωB97X-D3(BJ) relaxations and vibrations, and single points in four functionals, in PySCF (2 atoms): 8 s on 4 vCPUs (AMD EPYC).", "search for a reaction's path, with the learned potential OrbMol-v2, 2 runs (11 atoms): 261 to 470 s each on 16 vCPUs (AMD EPYC).", "ωB97X-D3(BJ) saddle search and vibrations, and single points in four functionals, in PySCF (11 atoms): 3,268 s on 16 vCPUs (AMD EPYC).", "CCSD(T) in a triple-zeta basis, and MP2 in that and a quadruple-zeta one, in PySCF, 2 runs (9 to 11 atoms): 2,621 to 6,097 s each on 32 vCPUs (AMD EPYC).", "CCSD(T) in a triple-zeta basis, and MP2 in that and a quadruple-zeta one, in PySCF (6 atoms): 583 s on 16 vCPUs (AMD EPYC).", "CCSD(T) in a triple-zeta basis, and MP2 in that and a quadruple-zeta one, in PySCF, 2 runs (2 to 5 atoms): 4 to 143 s each on 4 vCPUs (AMD EPYC)."]}